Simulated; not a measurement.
{"formula": "Na2EuP4O12", "space_group": "P4/nbm", "property": "orbital make-up of the electronic states", "method": {"name": "r²SCAN, with Löwdin's projections of the states", "program": "our DFT code", "known_error": "In our tests on 61 crystals, our DFT code and VASP agreed within 0.05 eV on a centre and 1 point on a share nine times in ten, but another choice of orbitals often changes a share by 10 to 60% of itself, and typically moves a centre by 0.1 eV, or by 0.3 for an early metal's d and 0.7 for a metal's p."}, "notes": ["Our DFT code projects the states on free atoms' orbitals, made orthogonal by Löwdin's method, and our own script averages over energy, so counts and shares are approximate.", "A shell's centre is the mean energy of the middle 80% of its filled states, over all its element's atoms, and its marks are the means around their 10% and 90% points. Its count includes its share of the bonds, so a formally empty shell has one too.", "Energies are from the valence-band top, and states are counted down to −12 eV. A shell may have gaps between its marks, so its centre is a mean and needn't be a level. Weight in a distant band can pull a mark far out, and the centre too.", "The shares of the highest filled and the lowest empty state are means over any states that are degenerate with them. Those within 0.3 eV can differ, since a flatter band nearby can outweigh that state.", "The d shell of Eu is wide enough to take in part of the neighbours' states, so its weight in the filled states can be too high.", "These states are calculated without spin–orbit coupling, which would split Eu 4f.", "The remaining notes are on the crystal's structure and ground state.", "r²SCAN can make the volume of a compound of divalent Eu 5% too small.", "r²SCAN puts europium's filled 4f states too high, so the real gap may be much wider than r²SCAN's.", "r²SCAN can choose the wrong magnetic order, or give one to a crystal that really has none."], "caution": "Some of these results are doubtful; see the notes after them.", "structure": {"origin_choice": 2, "cell": {"a": 9.838, "c": 4.995}, "sites": [["Na", "4e", 0, 0, 0], ["Eu", "2a", 0.25, 0.25, 0], ["P", "8l", 0.5373, 0.25, 0.5], ["O", "8m", 0.1401, 0.8599, 0.3684], ["O", "16n", 0.037, 0.1876, 0.2722]], "relaxed_in": "r²SCAN", "starting_structure": "a guess, made by putting other elements into another crystal's structure, and relaxing or resizing it with learned potentials"}, "values": {"filled_shells": {"Eu 5d": {"electrons_per_atom": 0.8, "centre_eV": -8.59, "lower_mark_eV": -10.9, "upper_mark_eV": -6.4}, "Eu 4f": {"electrons_per_atom": 7.0, "centre_eV": -0.08, "lower_mark_eV": -0.1, "upper_mark_eV": 0.0}, "P 3p": {"electrons_per_atom": 0.8, "centre_eV": -9.59, "lower_mark_eV": -11.0, "upper_mark_eV": -6.9}, "O 2p": {"electrons_per_atom": 4.6, "centre_eV": -7.89, "lower_mark_eV": -10.7, "upper_mark_eV": -6.0}}, "shares_within_0.3_eV_of_the_valence_band_top_percent": {"Eu 4f": 99}, "shares_within_0.3_eV_of_the_conduction_band_bottom_percent": {"O 2p": 4, "the rest": 95}, "shares_of_the_highest_filled_state_percent": {"Eu 4f": 98, "O 2p": 1, "Eu 5d": 1}, "shares_of_the_lowest_empty_state_percent": {"O 2p": 3, "the rest": 97}, "other_spins_edge_below_the_valence_band_top_eV": 5.64, "other_spins_edge_above_the_conduction_band_bottom_eV": 0.07, "top_and_bottom_have_opposite_spins": false}, "ground_state": {"method": "r²SCAN", "program": "our DFT code", "energy_above_hull_meV_per_atom": 8, "magnetic_order": "ferromagnetic", "kind_of_order_is_decided_in_this_method": false}, "notes_on_the_results": {"notes": ["What a shell has below the lowest energy that is counted, as in the 2s bands of N, O and F, is left out, so its count can be short. That limit may run through a band here, so the marks and centres of P 3p and O 2p may depend on it.", "The rest of the states lies in shells that aren't named, such as most elements' outer s, or in no orbital, as between the atoms. At the conduction-band bottom it is so large that the named shells are a poor description. Most metals' empty p shells aren't projected on, so their neighbours' counts and shares take in part of that weight.", "The remaining notes are on the crystal's structure and ground state.", "The magnetic order is undecided, since the lowest states are too close to rank with confidence."]}, "run_times": {"this_property": ["Our DFT code, r²SCAN single point with density of states (38 atoms, 54 k-points, 396-point k-mesh for the density of states, spin-polarised): 2.5 min on 16 vCPUs (Intel Xeon)."]}}